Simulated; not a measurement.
{"formula": "La3RhO7", "space_group": "Cmcm", "property": "Bader charges", "method": {"name": "r²SCAN, with Bader's analysis of the density", "program": "our DFT code", "known_error": "In our tests on over 100 crystals, our DFT code's and VASP's mean charges of an element differed by 0.01 e in the median, and by about 0.3 e at most, in perchlorates, where our DFT code's match a calculation with all the electrons."}, "notes": ["Sites are numbered by element in the order of the structure's list, and are given only where an element's atoms differ by 0.05 e or more.", "A Bader charge is not an oxidation state: in a salt it's usually smaller, and in an alloy it also counts how the atoms share the space.", "Our own script averages the atoms' charges, and gives any maximum of the density on a bond between two like atoms of a non-metal or metalloid to those atoms.", "The remaining notes are on the crystal's structure and ground state.", "r²SCAN can choose the wrong magnetic order, or give one to a crystal that really has none."], "caution": "The crystal's structure or ground state is in some doubt; see the notes after the results.", "values": {"mean_charges_e": {"La": 2.15, "Rh": 1.78, "O": -1.18}, "charges_of_unlike_sites_e": {"O1": -1.02, "O2": -1.36, "O3": -1.12}, "mean_basin_volumes_Å3": {"La": 18.0, "Rh": 10.4, "O": 13.4}}, "structure": {"cell": {"a": 11.258, "b": 7.385, "c": 7.602}, "sites": [["La", "4a", 0, 0, 0], ["La", "8g", 0.2175, 0.3219, 0.25], ["Rh", "4b", 0, 0.5, 0], ["O", "4c", 0, 0.4095, 0.25], ["O", "8g", 0.13, 0.0328, 0.25], ["O", "16h", 0.1247, 0.3202, 0.544]], "relaxed_in": "r²SCAN", "starting_structure": "a guess, made by putting other elements into another crystal's structure, and relaxing or resizing it with learned potentials"}, "ground_state": {"method": "r²SCAN", "program": "our DFT code", "energy_above_hull_meV_per_atom": 23, "magnetic_order": "ferromagnetic", "kind_of_order_is_decided_in_this_method": false}, "notes_on_the_results": {"notes": ["The remaining notes are on the crystal's structure and ground state.", "The magnetic order is undecided, since the lowest states are too close to rank with confidence.", "Without a U, the gap in r²SCAN of a compound with moments on an open d shell can be several times too narrow.", "The ground state leaves out spin–orbit coupling, which is strong on Rh, and can change or remove the moments, and with them the order and any gap."]}, "run_times": {"this_property": ["Our DFT code, r²SCAN single point with Bader charges (22 atoms, 384 k-points, spin-polarised): 1.7 min on 16 vCPUs (AMD EPYC)."]}}